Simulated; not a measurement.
{"title": "Ordered monolayers of R–PO(OH)₂ (R = undecyl) on bare Ir(111)", "method": "Plane-wave PAW DFT in VASP 6.6.1, at 0 K with no vibrations. rev-vdW-DF2 relaxed the structures, and r²SCAN+rVV10, optB88-vdW and BEEF-vdW are single points on those. The three vdW-DFs use VASP's recommended PAW datasets at 500 eV, and r²SCAN+rVV10 harder ones at 600 eV. The single points have real-space projectors, a dipole correction and on a metal a finer mesh of k-points than the relaxations. Smearing is Gaussian, of 0.15 eV on a metal and otherwise 0.03, and energies are extrapolated to none. At each density, rigid molecules with extended chains were packed from random starts, the learned potential PET-MAD-S with D3 relaxed and varied the best of those, and DFT relaxed the lowest few. The free molecule is the lowest of up to four conformers, with its chain extended. A second search on the potential began from the lowest arrangements of the heads and their protons that it had found with ethyl tails.", "known_errors": "This kind of calculation missed our marks against measured monolayers, each of which was compared at its measured density, or else at the one with the lowest energy per molecule. For 33 layers the change of work function was off by 0.5 to 0.6 eV (69 to 87%, by the functional), mostly too negative, which is about as poor as guessing one value. Only 8 of those were measured from a clean face, and there rev-vdW-DF2 was off by 0.4 eV (56%). The tilts of 22 were off by 23° (109%), mostly too large. The thicknesses of 13 were off by 18%, and the densities of 18 by 19%, both mostly too small. The energies are unchecked. A second, harder search of 55 random layers found a packing over 0.1 eV lower for 3 of them, by up to 0.3 eV (16%). It moved their changes of work function, which depend strongly on the packing, by about 0.14 eV (12%) on average, and by up to 1.6 eV. Finer k-points moved 16 layers' energies by at most 0.02 eV (0.3% on average). The layer is a perfect crystal with at most three molecules in its cell, on a flat face. So small a cell can space the heads unevenly, which overstates a layer's crowding. A real layer has disordered chains, domains and pinholes, and may rebuild the face, as thiolates do on Cu, Ag and Au by binding adatoms. The search started from the stated form of the head, with acidic protons free to move, so another form may be lower. No barrier to forming the layer, or to its falling apart, was calculated. The energies leave out the entropy that a gas loses on binding, and any solvent, so they don't by themselves say which density forms. ", "face": {"name": "bare Ir(111)", "made": "The slab was cut from the bulk crystal, with 4 atomic layers. The lowest 2 are held at the bulk's places. It keeps the lattice constants of r²SCAN+rVV10, and was relaxed again in each layer's own cell."}, "molecule": {"formula": "C₁₁H₂₅O₃P", "smiles": "OP(=O)(O)CCCCCCCCCCC", "R": "undecyl"}, "equation": "R–PO(OH)₂ → RPO₃H* + ½ H₂", "notation": "* marks what is on the face, and a negative energy is downhill from the clean face and the gas. A tilt is from the face's normal, and the thickness runs from the clean face's highest atom to each molecule's highest, both other than H, and is averaged over the cell's molecules. The change of work function is that of the vacuum level over the face, against that under the slab.", "layers": [{"molecules_per_nm²": 5.24, "area_per_molecule_Å²": 19.1, "molecules_in_the_cell": 1, "k_points": "10×10", "energy_of_the_equation_per_molecule_eV": {"rev-vdW-DF2": -2.02, "r²SCAN+rVV10": -2.3, "optB88-vdW": -2.49}, "energy_per_area_in_rev-vdW-DF2_eV_per_nm²": -10.6, "change_of_work_function_eV": {"rev-vdW-DF2": -2.66, "r²SCAN+rVV10": -2.62, "optB88-vdW": -2.6, "BEEF-vdW": -2.46}, "work_function_of_the_clean_slab_eV": {"rev-vdW-DF2": 5.79, "r²SCAN+rVV10": 5.64, "optB88-vdW": 5.77, "BEEF-vdW": 5.72}, "tilt_of_each_tail_degrees": [28], "thickness_Å": 15.8, "gauche_bonds_within_the_cell's_tails": 0, "each_molecule's_bonds_to_the_face_Å": ["O–Ir 2.14, O–Ir 2.17"], "packings_relaxed_with_the_potential": 211, "DFT's_other_packings_above_it_eV_per_molecule": [0.0, 0.09]}, {"molecules_per_nm²": 4.49, "area_per_molecule_Å²": 22.3, "molecules_in_the_cell": 2, "k_points": "5×9", "energy_of_the_equation_per_molecule_eV": {"rev-vdW-DF2": -2.13, "r²SCAN+rVV10": -2.36, "optB88-vdW": -2.6}, "energy_per_area_in_rev-vdW-DF2_eV_per_nm²": -9.6, "change_of_work_function_eV": {"rev-vdW-DF2": -2.13, "r²SCAN+rVV10": -2.1, "optB88-vdW": -2.08, "BEEF-vdW": -1.95}, "work_function_of_the_clean_slab_eV": {"rev-vdW-DF2": 5.78, "r²SCAN+rVV10": 5.64, "optB88-vdW": 5.77, "BEEF-vdW": 5.72}, "tilt_of_each_tail_degrees": [37, 36], "thickness_Å": 14.7, "gauche_bonds_within_the_cell's_tails": 0, "each_molecule's_bonds_to_the_face_Å": ["O–Ir 2.12, O–Ir 2.17", "O–Ir 2.16, O–Ir 2.17"], "packings_relaxed_with_the_potential": 236, "DFT's_other_packings_above_it_eV_per_molecule": [0.06, 0.09, 0.09, 0.23]}, {"molecules_per_nm²": 3.93, "area_per_molecule_Å²": 25.5, "molecules_in_the_cell": 1, "k_points": "8×9", "energy_of_the_equation_per_molecule_eV": {"rev-vdW-DF2": -2.13, "r²SCAN+rVV10": -2.35, "optB88-vdW": -2.59}, "energy_per_area_in_rev-vdW-DF2_eV_per_nm²": -8.4, "change_of_work_function_eV": {"rev-vdW-DF2": -2.05, "r²SCAN+rVV10": -2.03, "optB88-vdW": -2.0, "BEEF-vdW": -1.89}, "work_function_of_the_clean_slab_eV": {"rev-vdW-DF2": 5.78, "r²SCAN+rVV10": 5.63, "optB88-vdW": 5.77, "BEEF-vdW": 5.71}, "tilt_of_each_tail_degrees": [47], "thickness_Å": 13.1, "gauche_bonds_within_the_cell's_tails": 0, "each_molecule's_bonds_to_the_face_Å": ["O–Ir 2.14, O–Ir 2.18"], "packings_relaxed_with_the_potential": 236, "DFT's_other_packings_above_it_eV_per_molecule": [0.1, 0.1]}], "between_the_densities": {"molecules_per_nm²_with_the_lowest_energy_per_molecule": {"rev-vdW-DF2": 4.49, "r²SCAN+rVV10": 4.49, "optB88-vdW": 4.49, "BEEF-vdW": 4.49}, "one_density_is_within_0.05_eV_of_the_lowest_in_every_method": true, "energy_of_each_added_molecule_eV": {"from 3.93 to 4.49 per nm²": {"rev-vdW-DF2": -2.1, "r²SCAN+rVV10": -2.4, "optB88-vdW": -2.7, "BEEF-vdW": -1.7}, "from 4.49 to 5.24 per nm²": {"rev-vdW-DF2": -1.4, "r²SCAN+rVV10": -2.0, "optB88-vdW": -1.8, "BEEF-vdW": 1.2}}, "note": "An added molecule's energy is a small difference between two layers, which magnifies their errors several times."}, "structure_of_one_layer": {"molecules_per_nm²": 4.49, "cell_Å": [[-9.488, -2.348, 0.0], [0.0, -4.695, 0.0], [0.0, 0.0, 42.0]], "atoms_Å": ["Ir -2.71 -3.13 1.00 held", "Ir -1.36 -3.91 3.21 held", "Ir 0.01 -4.69 5.40", "Ir -8.17 -3.13 7.64", "Ir 0.00 -3.13 1.00 held", "Ir -8.13 -6.26 3.21 held", "Ir -6.78 -2.35 5.44", "Ir -5.42 -3.12 7.59", "Ir -1.36 -0.78 1.00 held", "Ir 0.00 -1.57 3.21 held", "Ir -8.12 -4.69 5.45", "Ir -6.79 -5.48 7.67", "Ir -6.78 -5.48 1.00 held", "Ir -5.42 -1.57 3.21 held", "Ir -4.06 -2.34 5.47", "Ir -2.69 -3.13 7.67", "Ir -8.13 -3.13 1.00 held", "Ir -6.78 -3.91 3.21 held", "Ir -5.42 -4.70 5.45", "Ir -4.07 -5.47 7.69", "Ir -5.42 -3.13 1.00 held", "Ir -4.07 -3.91 3.21 held", "Ir -2.72 -4.69 5.43", "Ir -1.35 -0.79 7.57", "Ir -4.07 -5.48 1.00 held", "Ir -2.71 -1.57 3.21 held", "Ir -1.36 -2.35 5.40", "Ir -0.03 -3.13 7.57", "O -8.44 -2.96 9.74", "P -7.37 -2.18 10.50", "O -6.87 -0.88 9.83", "O -6.15 -3.17 10.81", "C -8.07 -1.67 12.08", "C -8.68 -2.80 12.91", "C -9.41 -2.24 14.13", "C -10.16 -3.28 14.96", "C -10.92 -2.64 16.12", "C -11.69 -3.62 17.00", "C -12.46 -2.91 18.11", "C -13.23 -3.85 19.04", "C -13.99 -3.11 20.14", "C -14.78 -4.03 21.08", "C -15.51 -3.27 22.18", "H -6.32 -4.10 10.46", "H -8.84 -0.93 11.81", "H -7.29 -1.13 12.64", "H -9.39 -3.36 12.28", "H -7.89 -3.50 13.23", "H -8.69 -1.70 14.78", "H -10.13 -1.47 13.79", "H -9.44 -4.03 15.36", "H -10.86 -3.84 14.31", "H -10.22 -2.06 16.74", "H -11.63 -1.89 15.71", "H -10.99 -4.35 17.44", "H -12.39 -4.21 16.38", "H -13.17 -2.19 17.66", "H -11.76 -2.31 18.72", "H -12.53 -4.58 19.50", "H -13.94 -4.46 18.44", "H -13.28 -2.51 20.74", "H -14.69 -2.38 19.68", "H -15.50 -4.62 20.48", "H -14.09 -4.78 21.52", "H -16.20 -2.53 21.76", "H -14.79 -2.73 22.83", "H -16.09 -3.95 22.83", "O -1.82 -5.59 10.82", "P -2.98 -4.53 10.55", "O -4.14 -5.24 9.83", "O -2.44 -3.27 9.82", "C -3.48 -3.90 12.16", "C -4.24 -4.85 13.08", "C -4.89 -4.09 14.24", "C -5.66 -4.96 15.22", "C -6.38 -4.16 16.30", "C -7.17 -5.03 17.28", "C -7.91 -4.23 18.35", "C -8.71 -5.10 19.32", "C -9.44 -4.31 20.40", "C -10.22 -5.20 21.38", "C -10.95 -4.40 22.45", "H -2.02 -1.81 10.43", "H -4.10 -3.02 11.93", "H -2.55 -3.53 12.65", "H -5.02 -5.38 12.50", "H -3.56 -5.63 13.47", "H -4.11 -3.52 14.79", "H -5.57 -3.32 13.81", "H -4.98 -5.69 15.69", "H -6.41 -5.57 14.66", "H -5.64 -3.55 16.86", "H -7.06 -3.43 15.82", "H -6.49 -5.75 17.77", "H -7.91 -5.64 16.72", "H -8.59 -3.50 17.87", "H -7.18 -3.62 18.92", "H -8.02 -5.84 19.79", "H -9.44 -5.70 18.75", "H -8.70 -3.70 20.97", "H -10.13 -3.59 19.93", "H -10.94 -5.81 20.81", "H -9.52 -5.91 21.85", "H -11.66 -3.69 22.00", "H -10.24 -3.81 23.06", "H -11.51 -5.05 23.14"]}, "run_times": ["rev-vdW-DF2 relaxation of a molecule in VASP, with the learned potential PET-MAD-S choosing the steps, 4 runs (40 atoms): 436 to 760 s each on 32 vCPUs (AMD EPYC).", "single points of a molecule in VASP, in rev-vdW-DF2, optB88-vdW, BEEF-vdW (40 atoms): 299 s on 32 vCPUs (Intel Xeon).", "single points of a molecule in VASP, in r²SCAN+rVV10 (40 atoms): 511 s on 32 vCPUs (AMD EPYC).", "rev-vdW-DF2 relaxation of a molecule in VASP, with the learned potential PET-MAD-S choosing the steps (2 atoms): 160 s on 8 vCPUs (AMD EPYC).", "single points of a molecule in VASP, in rev-vdW-DF2, optB88-vdW, BEEF-vdW (2 atoms): 206 s on 8 vCPUs (AMD EPYC).", "single points of a molecule in VASP, in r²SCAN+rVV10 (2 atoms): 183 s on 8 vCPUs (AMD EPYC).", "search over packings with the learned potential PET-MAD-S and D3, 12 runs (24 to 55 atoms): 130 to 656 s each on 16 vCPUs (AMD EPYC, Intel Xeon).", "rev-vdW-DF2 relaxation in VASP, with the learned potential PET-MAD-S choosing the steps, 12 runs (51 to 106 atoms): 675 to 9,182 s each on 32 vCPUs (AMD EPYC, Intel Xeon).", "rev-vdW-DF2 relaxation in VASP, with the learned potential PET-MAD-S choosing the steps, 7 runs (12 to 28 atoms): 510 to 2,113 s each on 16 vCPUs (AMD EPYC).", "single points in VASP, in rev-vdW-DF2, optB88-vdW, BEEF-vdW, 4 runs (51 to 106 atoms): 1,539 to 5,193 s each on 32 vCPUs (AMD EPYC, Intel Xeon).", "single points in VASP, in r²SCAN+rVV10, 6 runs (12 to 106 atoms): 1,293 to 9,990 s each on 32 vCPUs (AMD EPYC, Intel Xeon).", "single points in VASP, in rev-vdW-DF2, with spin, 3 runs (51 to 106 atoms): 693 to 2,309 s each on 32 vCPUs (AMD EPYC).", "single points in VASP, in rev-vdW-DF2, optB88-vdW, BEEF-vdW, 4 runs (12 to 28 atoms): 1,481 to 3,554 s each on 16 vCPUs (AMD EPYC).", "search over packings with the learned potential PET-MAD-S and D3, 6 runs (52 to 106 atoms): 303 to 698 s each on 32 vCPUs (AMD EPYC, Intel Xeon)."]}